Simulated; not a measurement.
{"formula": "Cs2Pb2(CO3)3", "space_group": "I2_13", "property": "Bader charges", "method": {"name": "r²SCAN, with Bader's analysis of the density", "program": "our DFT code", "known_error": "In our tests on over 100 crystals, our DFT code's and VASP's mean charges of an element differed by 0.01 e in the median, and by about 0.3 e at most, in perchlorates, where our DFT code's match a calculation with all the electrons."}, "notes": ["A Bader charge is not an oxidation state: in a salt it's usually smaller, and in an alloy it also counts how the atoms share the space.", "Our own script averages the atoms' charges, and gives any maximum of the density on a bond between two like atoms of a non-metal or metalloid to those atoms.", "The values leave out spin–orbit coupling.", "The remaining notes are on the crystal's structure and ground state.", "The gap in r²SCAN is typically 20 to 30% too narrow, by our tests.", "With spin–orbit coupling a gap in r²SCAN is usually too narrow, so it needn't be nearer the real one than the gap without."], "values": {"mean_charges_e": {"Cs": 0.9, "Pb": 1.52, "C": 2.31, "O": -1.31}, "mean_basin_volumes_Å3": {"Cs": 33.9, "Pb": 21.9, "C": 3.0, "O": 15.6}}, "structure": {"cell": {"a": 10.144}, "sites": [["Cs", "8a", 0.3096, 0.3096, 0.3096], ["Pb", "8a", 0.0492, 0.0492, 0.0492], ["C", "12b", 0.3391, 0, 0.25], ["O", "12b", 0.4655, 0, 0.25], ["O", "24c", 0.0032, 0.1395, 0.276]], "relaxed_in": "r²SCAN", "starting_structure": "a guess, made by putting other elements into another crystal's structure, and relaxing or resizing it with learned potentials"}, "ground_state": {"method": "r²SCAN", "program": "our DFT code", "energy_above_hull_meV_per_atom": 0, "magnetic_order": "none"}, "run_times": {"this_property": ["Our DFT code, r²SCAN single point with Bader charges (32 atoms, 5×5×5 k-mesh): 25 s on 16 vCPUs (Intel Xeon)."]}}